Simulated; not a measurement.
{"title": "A surface atom desorbs with its end groups (the surface: Si(111), with one H on each top Si atom; the site: 1; the atom's end groups: H₂; the atom's bonds to the solid: 2; the earlier steps: 1 × H₂; what leaves with it: H₂)", "sort": "a surface atom desorbs with its end groups", "series": [{"series": "A surface atom desorbs with its end groups (the atom's end groups: H₂; the atom's bonds to the solid: 2; the earlier steps: 1 × H₂; what leaves with it: H₂)", "what_changes": "the surface and its site", "here": "Si(111), with one H on each top Si atom; site 1; (*Si)₂SiH₂"}], "method": "The structures were to be converged with r²SCAN+rVV10 on a slab, in VASP 6.6.1, after any search for them with a learned potential.", "no_result": "An earlier step's product didn't relax, or didn't hold together, in DFT. ", "run_times": ["search for the lowest product with the learned potential PET-MAD and D3(BJ) (74 atoms): 278 s on 16 vCPUs (AMD EPYC).", "r²SCAN+rVV10 relaxation in VASP, with the learned potential PET-MAD choosing the steps, 2 runs (72 to 74 atoms): 466 to 673 s each on 16 vCPUs (AMD EPYC, Intel Xeon).", "r²SCAN+rVV10 single point in VASP, after a rough start in RPBE, 2 runs (72 to 74 atoms): 269 to 382 s each on 32 vCPUs (AMD EPYC).", "r²SCAN+rVV10 relaxation of a molecule in VASP, with the learned potential PET-MAD choosing the steps (2 atoms): 75 s on 8 vCPUs (AMD EPYC).", "r²SCAN+rVV10 single point of a molecule in VASP, after a rough start in RPBE (2 atoms): 89 s on 8 vCPUs (AMD EPYC)."]}